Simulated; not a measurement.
{"formula": "LaYRh4Ge4", "space_group": "P4/mmm", "property": "plasma frequency and Fermi velocity", "method": {"name": "r²SCAN", "program": "The DFT code and BoltzTraP2 26.3.1", "known_error": "In our tests on 28 metals, its plasma frequencies missed the measured ones by 13% in the median and were mostly too high, most of all in the magnets Fe and FeSn, at 1.7 and 2.6 times the measured."}, "notes": ["BoltzTraP2 interpolated the bands from 1800 irreducible k-points. The sums over the Fermi surface are at 300 K, without spin–orbit coupling. The plasma frequency is Drude's, unscreened. All electrons are taken to have one mean free path λ, which isn't calculated. Correlations that make electrons heavier are left out."], "structure": {"cell": {"a": 4.146, "c": 10.498}, "sites": [["La", "1a", 0, 0, 0], ["Y", "1d", 0.5, 0.5, 0.5], ["Rh", "4i", 0, 0.5, 0.2561], ["Ge", "2g", 0, 0, 0.3803], ["Ge", "2h", 0.5, 0.5, 0.1316]], "relaxed_in": "r²SCAN", "starting_structure": "a guess, made by putting other elements into another crystal's structure, and relaxing or resizing it with learned potentials"}, "values": {"plasma_frequency_eV": 3.86, "rms_fermi_velocity_1e5_m_per_s": 4.66, "resistivity_times_mean_free_path_1e-16_ohm_m2": 17.9, "lowest_plasma_frequency_eV": 3.31, "highest_plasma_frequency_eV": 4.78, "resistivity_times_mean_free_path_along_best_axis_1e-16_ohm_m2": 14.2, "resistivity_times_mean_free_path_along_worst_axis_1e-16_ohm_m2": 20.6}, "ground_state": {"method": "r²SCAN", "program": "dft", "energy_above_hull_meV_per_atom": 1, "magnetic_order": "none"}, "notes_on_the_results": {"notes": ["The plasma frequency is 3.31 eV in the ab plane and 4.78 along c, with a root mean square of 3.86. On their own k-mesh, these sums have 0.48 states per eV and atom at the Fermi level.", "The resistivity times λ is 20.6 × 10⁻¹⁶ Ω m² in the ab plane and 14.2 along c, with a harmonic mean of 17.9."]}, "run_times": {"this_property": ["r²SCAN single point with band energies (10 atoms, 256 k-points, bands at 50 k-points): 17 s on 4 vCPUs (AMD EPYC).", "r²SCAN single point with band energies, 9 runs (10 atoms, 256 k-points): from 12 s (bands at 276 k-points) to 25 s (bands at 900 k-points) on 16 vCPUs (AMD EPYC), summing to 2.9 min.", "BoltzTraP2, band interpolation and Boltzmann transport, 5 runs (10 atoms, 6 bands): from 4 s (50 irreducible k-points) to 24 s (1,800 irreducible k-points) on 4 vCPUs (Intel Xeon), summing to 46 s.", "Together these used 50 vCPU-minutes."]}}